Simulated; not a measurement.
{"subject": "Segregation of Zr to the Σ3 (112)[1-10] symmetric tilt boundary of Rh (fcc)", "series": ["Guests at the Σ3 (112)[1-10] symmetric tilt boundary of Rh (fcc), in which the guest changes", "Zr at the grain boundaries of Rh (fcc), in which the boundary changes", "Zr at the Σ3 (112)[1-10] symmetric tilt boundary of fcc metals, in which the host changes"], "method": "Plane-wave PAW r²SCAN, at a cutoff of 450 eV, with no spin–orbit coupling, zero-point energy or entropy. The periodic cell has 128 sites and one guest for every 0.71 nm² of the boundary, 8.5 Å from its images. Its size is fixed, and its second boundary, whose atoms are held, is 12.6 Å away. The learned potential PET-MAD proposed forms at the boundary from 20 starts. r²SCAN relaxed 5 of those forms, mostly the likeliest to be lowest. The perfect crystal, in a cell of 108 sites, was searched likewise. The starts had the guest both on sites and in holes, and an atom that it replaces goes to the perfect crystal. A guest beside a vacancy wasn't tried, and a large one may lie lower there. Relaxations ran to 0.015 eV/Å, looser than the program's default, on 5 k-points with a Gaussian smearing of 0.25 eV. Each energy is a single point on 33 k-points, at a smearing of 0.15 eV, with a search for lower electronic states, extrapolated to no smearing. In those the program solves a few k-points and interpolates to the rest, which isn't its default, and the search's trials take a coarser mesh. The other cells' meshes are about as dense. The other methods are such single points on r²SCAN's lowest structures, scaled to their own volume of Rh: PBEsol (360 eV, lengths × 0.9943) and RPBE (360 eV, lengths × 1.0142). Neighbours are an element's atoms up to 1.25 times as far as its nearest. A segregation energy is a form's energy less that of the guest's lowest form in the perfect crystal, so a negative one means that the boundary binds it. Whether the guest would dissolve or precipitate isn't tested.", "known_errors": "In our tests on 14 cases in metals, twice the area moved the lowest segregation energy by 0.04 eV on average (6% of the mean size, and at most 0.20 eV), and the change in the work of separation by 0.05 eV on average (5% of the mean size, and at most 0.39 eV). Harder searches on other potentials found a form over 0.05 eV lower, in the bulk or at the boundary, in none of 40 random cases, and on the faces in 1 of 40.", "lab_check": "This sort missed its lab check, of segregation energies in metals. Differences between guests' enthalpies in one metal were off by 0.43 eV, or 139% of their measured size. The median of three of our higher-energy boundaries stood for a polycrystal. Ours is the lowest site's energy at 0 K, while a measurement is made hot, and averages over many sites.", "clean_boundary": {"method": "r²SCAN", "crystal": "fcc", "sigma": 3, "disorientation_deg": 60.0, "energy_J_m2": 0.969, "excess_volume_A": 0.21, "work_of_separation_J_m2": 4.25, "roomiest_hole_radius_A": 2.03, "roomiest_hole_radius_in_the_bulk_A": 1.9, "repeat_in_coincidence_cells": 1, "found_by": "A search of 2,551 trials on interatomic potentials, ranked by the learned PET-MAD, varied the grains' slide, the boundary's number of atoms and its repeat, at the crystal's composition. r²SCAN relaxed the lowest candidates, and this is the lowest of those that ended soundly, or the simplest that ties with it."}, "in_the_perfect_crystal": [{"form": "in place of Rh", "r²SCAN": {"site_without_the_guest": {"neighbours": "12 Rh at a mean 2.69 Å", "Voronoi_volume_A3": 13.7}, "guest_to_neighbours_A": {"Rh": [2.72, 2.72, 2.72, 2.72, 2.72, 2.72, 2.72, 2.72, 2.72, 2.72, 2.72, 2.72]}, "guest_Voronoi_volume_A3": 14.2, "largest_move_of_the_host_A": 0.04, "guest_Bader_charge_e": 1.73}}], "at_the_boundary": [{"form": "in place of Rh, 2.0 Å from the plane (the roomiest site)", "such_places_per_nm2": 11.31, "r²SCAN": {"site_without_the_guest": {"neighbours": "11 Rh at a mean 2.70 Å", "Voronoi_volume_A3": 14.8}, "guest_off_that_site_A": 0.33, "guest_to_neighbours_A": {"Rh": [2.62, 2.68, 2.72, 2.72, 2.74, 2.74, 2.76, 2.76, 2.97, 2.97, 3.04]}, "guest_Voronoi_volume_A3": 16.0, "largest_move_of_the_host_A": 0.25, "guest_Bader_charge_e": 1.77, "segregation_energy_eV": -0.36}}, {"form": "in place of Rh, 0.5 Å from the plane", "such_places_per_nm2": 11.31, "r²SCAN": {"site_without_the_guest": {"neighbours": "10 Rh at a mean 2.65 Å", "Voronoi_volume_A3": 14.6}, "guest_to_neighbours_A": {"Rh": [2.61, 2.61, 2.7, 2.7, 2.73, 2.73, 2.74, 2.75, 2.75, 2.78]}, "guest_Voronoi_volume_A3": 15.6, "largest_move_of_the_host_A": 0.12, "guest_Bader_charge_e": 1.72, "segregation_energy_eV": -0.07}}, {"form": "in place of Rh, 3.6 Å from the plane", "such_places_per_nm2": 11.31, "r²SCAN": {"site_without_the_guest": {"neighbours": "12 Rh at a mean 2.69 Å", "Voronoi_volume_A3": 13.7}, "guest_to_neighbours_A": {"Rh": [2.69, 2.7, 2.7, 2.7, 2.72, 2.72, 2.72, 2.73, 2.74, 2.75, 2.75, 2.78]}, "guest_Voronoi_volume_A3": 14.3, "largest_move_of_the_host_A": 0.1, "guest_Bader_charge_e": 1.73, "segregation_energy_eV": 0.05}}, {"form": "in place of Rh, 1.4 Å from the plane", "such_places_per_nm2": 11.31, "r²SCAN": {"site_without_the_guest": {"neighbours": "11 Rh at a mean 2.65 Å", "Voronoi_volume_A3": 13.8}, "guest_to_neighbours_A": {"Rh": [2.62, 2.62, 2.64, 2.64, 2.72, 2.73, 2.73, 2.79, 2.79, 2.81, 2.81]}, "guest_Voronoi_volume_A3": 14.9, "largest_move_of_the_host_A": 0.18, "guest_Bader_charge_e": 1.72, "segregation_energy_eV": 0.06}}, {"form": "in place of Rh, 2.8 Å from the plane (the tightest site)", "such_places_per_nm2": 11.31, "r²SCAN": {"site_without_the_guest": {"neighbours": "12 Rh at a mean 2.68 Å", "Voronoi_volume_A3": 13.6}, "guest_to_neighbours_A": {"Rh": [2.68, 2.69, 2.69, 2.7, 2.71, 2.71, 2.72, 2.72, 2.74, 2.74, 2.76, 2.76]}, "guest_Voronoi_volume_A3": 14.2, "largest_move_of_the_host_A": 0.08, "guest_Bader_charge_e": 1.71, "segregation_energy_eV": 0.15}}], "lowest_form": {"segregation_energy_eV": {"r²SCAN": -0.36, "PBEsol": -0.42, "RPBE": -0.34}, "agreement": "The methods agree on the sign. In r²SCAN, PBEsol and RPBE the boundary binds the guest. They span 0.08 eV, or 19% of the largest."}, "cohesion": {"method": "The cell is parted at the weakest cut that was found for the clean boundary (others may be as weak) by 13 Å of vacuum, with a dipole correction, and relaxed. The change in the work of separation is the guest's energy on the faces less that in its lowest form at the boundary (Rice and Wang's measure), so a positive one strengthens it and a negative one embrittles it. This is ideal brittle parting, with no plasticity, and it matters only as far as the guest gathers there. r²SCAN relaxed 3 of the potential's forms on the faces.", "lab_check": "This sort passed its lab check, of the sign of a guest's effect on cohesion in metals. Most of those measurements are loose, and the size of the change is unchecked.", "with_the_guest_in_its_lowest_form_on_or_just_under_either_face": {"form": "in place of Rh, 0.5 Å beneath the outermost plane of a face, though open to the vacuum", "r²SCAN": {"site_without_the_guest": {"neighbours": "9 Rh at a mean 2.66 Å"}, "guest_to_neighbours_A": {"Rh": [2.65, 2.65, 2.74, 2.75, 2.75, 2.75, 2.8, 2.82, 2.82]}, "largest_move_of_the_host_A": 0.09, "guest_Bader_charge_e": 1.69, "change_in_work_function_eV": -0.23, "segregation_energy_eV": -0.52}, "change_in_work_of_separation_eV_per_guest": {"r²SCAN": -0.17, "PBEsol": -0.2, "RPBE": -0.03}, "at_this_coverage": {"r²SCAN": {"J_m2": -0.04, "percent_of_the_clean_work": -0.9}}, "agreement": "In r²SCAN and PBEsol it lowers the work of separation of the boundary. In RPBE the value is within 0.05 eV of zero. They span 0.17 eV, or 85% of the largest."}, "with_the_guest_left_where_that_cut_finds_it": {"form": "in place of Rh, 1.1 Å beneath the outermost plane of a face, though open to the vacuum", "r²SCAN": {"site_without_the_guest": {"neighbours": "10 Rh at a mean 2.69 Å"}, "guest_to_neighbours_A": {"Rh": [2.6, 2.71, 2.72, 2.72, 2.73, 2.78, 2.78, 2.91, 2.93, 2.93]}, "largest_move_of_the_host_A": 0.14, "guest_Bader_charge_e": 1.73, "change_in_work_function_eV": -0.05, "segregation_energy_eV": -0.39}, "change_in_work_of_separation_eV_per_guest": {"r²SCAN": -0.03, "PBEsol": -0.02, "RPBE": 0.07}, "at_this_coverage": {"r²SCAN": {"J_m2": -0.01, "percent_of_the_clean_work": -0.2}}, "agreement": "In RPBE it raises the work of this parting, which isn't the easiest. In r²SCAN and PBEsol the value is within 0.05 eV of zero. They span 0.10 eV, or 143% of the largest."}}, "structure": {"about": "The lowest form at the boundary, relaxed in r²SCAN, in Å, from the guest outwards. The boundary is normal to z.", "cell": [[5.375, 6.583, 0.0], [-5.375, 6.583, 0.0], [0.0, 0.0, 25.238]], "atoms": "Zr 0.00 0.00 0.00; Rh 0.00 2.31 1.24; Rh 0.00 -1.38 2.30; Rh -2.70 -0.12 -0.32; Rh 2.70 -0.12 -0.32; Rh -1.35 2.09 -1.15; Rh 1.35 2.09 -1.15; Rh -1.36 -2.38 0.30; Rh 1.36 -2.38 0.31; Rh -1.33 -0.12 -2.65; Rh 1.33 -0.12 -2.65; Rh 0.00 -2.32 -1.97; Rh -1.33 0.85 2.98; Rh 1.33 0.85 2.98; Rh -2.66 2.10 1.16; Rh 2.66 2.10 1.16; Rh 2.67 -1.27 2.22; Rh -2.68 -1.27 2.22; Rh 0.00 2.04 -3.47; Rh -2.66 -2.29 -1.99; Rh 2.66 -2.29 -1.99; Rh -1.36 4.27 0.28; Rh 1.36 4.27 0.28; Rh 0.00 -4.47 1.15; Rh 0.00 4.27 -1.99; Rh -4.03 -0.13 -2.68; Rh 0.00 3.09 3.72; Rh 4.03 -0.13 -2.68; Rh -2.69 2.05 -3.47; Rh 2.69 2.05 -3.47; Rh -1.35 -4.54 -1.14; Rh 1.35 -4.54 -1.15; Rh -1.35 -1.34 4.53; Rh 1.35 -1.34 4.53; Rh 0.00 -0.14 -4.98; Rh -1.34 -2.34 -4.29; Rh 1.34 -2.34 -4.29; Rh -4.03 0.86 3.00; Rh 4.03 0.86 3.00; Rh 0.00 -3.55 3.72; Rh 0.00 0.88 5.31; Rh 2.68 3.08 3.67; Rh -2.69 3.08 3.67; Rh -2.70 -0.15 -5.02; Rh 2.70 -0.15 -5.01; Rh 0.00 -4.55 -3.48; Rh 0.00 5.32 2.22; Rh -2.69 0.88 5.32; Rh 2.69 0.88 5.32; Rh -1.35 4.23 -4.29; Rh 1.35 4.24 -4.29; Rh 4.03 -1.32 4.50; Rh -4.03 -1.32 4.50; Rh -1.34 2.04 -5.79; Rh 1.34 2.04 -5.79; Rh 0.00 6.48 -0.28; Rh -1.35 3.07 6.04; Rh 1.35 3.07 6.04; Rh 0.00 -1.31 6.84; Rh 0.00 -2.36 -6.61; Rh -1.35 -3.52 6.04; Rh 1.35 -3.52 6.04; Rh -1.34 -0.18 -7.30; Rh 1.34 -0.18 -7.30; Rh -2.69 -1.31 6.84; Rh 2.69 -1.31 6.84; Rh -1.34 -4.54 -5.80; Rh 1.35 -4.54 -5.80; Rh -2.69 -2.36 -6.61; Rh 2.69 -2.36 -6.61; Rh -1.34 0.88 7.63; Rh 1.34 0.88 7.63; Rh 0.00 -5.71 5.32; Rh 0.00 4.22 -6.61; Rh 0.00 6.44 -5.00; Rh -4.03 -0.18 -7.30; Rh 4.03 -0.18 -7.30; Rh 0.00 2.02 -8.13; Rh 0.00 5.27 6.84; Rh -4.03 0.88 7.63; Rh 4.03 0.88 7.63; Rh -2.68 2.02 -8.13; Rh 2.69 2.02 -8.13; Rh 0.00 3.09 8.36; Rh 0.00 -3.50 8.36; Rh -2.69 3.09 8.36; Rh 2.69 3.09 8.36; Rh 0.00 -4.56 -8.13; Rh -1.34 -1.30 9.16; Rh 1.35 -1.30 9.16; Rh -1.34 -2.40 -8.97; Rh 1.35 -2.40 -8.97; Rh 0.00 -0.18 -9.59; Rh -2.68 -0.18 -9.59; Rh 2.69 -0.18 -9.59; Rh -1.34 4.18 -8.97; Rh 1.35 4.18 -8.97; Rh 0.00 0.89 9.96; Rh -4.03 -1.30 9.16; Rh 4.03 -1.30 9.16; Rh -2.69 0.89 9.96; Rh 2.69 0.89 9.96; Rh -1.34 1.95 -10.41; Rh 1.35 1.95 -10.41; Rh -1.34 3.08 10.66; Rh 1.35 3.08 10.66; Rh -1.34 -3.50 10.66; Rh 1.35 -3.50 10.66; Rh -1.34 -4.63 -10.41; Rh 1.35 -4.63 -10.41; Rh 0.00 -5.69 9.96; Rh 0.00 6.41 -9.59; Rh 0.00 -1.28 11.49; Rh -1.34 -1.34 -11.47; Rh 1.35 -1.34 -11.47; Rh -2.69 -1.29 11.49; Rh 2.69 -1.28 11.49; Rh -4.03 -1.34 -11.47; Rh 4.03 -1.34 -11.47; Rh -1.34 0.89 12.33; Rh 1.35 0.89 12.33; Rh 0.00 5.30 11.49; Rh 0.00 3.11 -12.29; Rh 0.00 -3.47 -12.29; Rh -2.68 3.11 -12.29; Rh 2.69 3.11 -12.29; Rh -4.03 0.89 12.33; Rh 4.03 0.89 12.33"}, "run_times": ["relaxations with the learned potential PET-MAD, which propose the guest's sites, 3 runs (108 to 128 atoms): 127 to 189 s each on 16 vCPUs (AMD EPYC, Intel Xeon).", "r²SCAN relaxation, 10 runs (108 to 128 atoms): 100 to 958 s each on 8 vCPUs (AMD EPYC, Intel Xeon).", "r²SCAN single point, with a search for lower electronic states, in the DFT code, 2 runs (108 to 128 atoms): 33 to 144 s each on one H200.", "r²SCAN single point, with a search for lower electronic states, in the DFT code, 7 runs (108 to 128 atoms): 517 to 2,270 s each on 16 vCPUs (AMD EPYC, Intel Xeon).", "PBEsol stresses of the perfect crystal, for its lattice, in the DFT code (1 atoms): 6 s on 16 vCPUs (AMD EPYC).", "PBEsol single point, with a search for lower electronic states, in the DFT code, 2 runs (108 atoms): 144 to 209 s each on 8 vCPUs (AMD EPYC).", "RPBE stresses of the perfect crystal, for its lattice, in the DFT code (1 atoms): 5 s on 16 vCPUs (AMD EPYC).", "RPBE single point, with a search for lower electronic states, in the DFT code, 2 runs (108 atoms): 247 to 941 s each on 8 vCPUs (AMD EPYC, Intel Xeon).", "PBEsol single point, with a search for lower electronic states, in the DFT code, 2 runs (128 atoms): 537 to 897 s each on 16 vCPUs (AMD EPYC, Intel Xeon).", "PBEsol single point, with a search for lower electronic states, in the DFT code (128 atoms): 25 s on one H200.", "RPBE single point, with a search for lower electronic states, in the DFT code, 2 runs (128 atoms): 640 to 710 s each on 16 vCPUs (Intel Xeon).", "RPBE single point, with a search for lower electronic states, in the DFT code (128 atoms): 21 s on one H200.", "r²SCAN relaxation, 4 runs (128 atoms): 281 to 832 s each on 16 vCPUs (AMD EPYC, Intel Xeon).", "r²SCAN relaxation (128 atoms): 19 s on one H100.", "r²SCAN single point, with a search for lower electronic states, in the DFT code, 2 runs (128 atoms): 200 to 227 s each on one H100.", "PBEsol single point, with a search for lower electronic states, in the DFT code, 2 runs (128 atoms): 31 to 33 s each on one H100.", "RPBE single point, with a search for lower electronic states, in the DFT code, 2 runs (128 atoms): 34 to 43 s each on one H100."]}